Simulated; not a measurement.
{"formula": "Y2Se2S", "space_group": "Cmcm", "property": "lattice thermal conductivity", "of": {"temperature_K": 300}, "method": {"name": "the phonons' Boltzmann equation with three-phonon, four-phonon and isotope scattering, and wave-like tunnelling between branches, on forces from r²SCAN", "program": "The DFT code, phono3py 4.13 and FourPhonon 1.3, with our own scripts for the force constants", "known_error": "In our test of r²SCAN near 300 K on 44 crystals that are bonded in three dimensions, it lay typically 13% above single crystals' measured values and 50% above polycrystals', and one in ten was off by a factor of 2."}, "notes": ["Se and S are ordered here on sites with like surroundings, over which a real sample may mix them at random. The conductivity is the ordered model's. Scattering by disorder is left out, so the disordered alloy's may be several times lower, above all where it mixes unlike masses.", "The conductivity is a mean over directions, for the perfect lattice as it is at 0 K, whether or not that survives to this temperature.", "The force constants were fitted to the forces in 128 randomly displaced supercells, with Born charges found by perturbation theory with r²SCAN.", "The strongest bonds set the cubic forces' share, which says little of a loosely held atom.", "The carriers' medians are weighted by the heat that each mode carries, and that of the free path needn't be the product of the other two. These medians follow whichever modes still carry the heat, so more scattering can raise them.", "Branches are counted from the lowest at each wavevector.", "The phonons' mesh has 1,050 wavevectors, and a listed mode's share of the heat is that of all its equivalent wavevectors together. The modes nearest Γ also stand for the longer waves that the mesh misses, so their shares, and those of the lowest frequencies, depend on the mesh.", "Tunnelling between branches is in the conductivity, and is left out of the shares of the heat and of the medians.", "An element's sites are numbered in the order in which the structure lists them.", "Wavevectors q are in the reciprocal axes of the conventional cell."], "structure": {"cell": {"a": 3.969, "b": 13.076, "c": 9.535}, "sites": [["Y", "4a", 0, 0, 0], ["Y", "4c", 0, 0.2622, 0.25], ["Se", "8f", 0, 0.3521, 0.5669], ["S", "4c", 0, 0.9044, 0.25]], "relaxed_in": "r²SCAN", "starting_structure": "a guess, made by putting other elements into another crystal's structure, and relaxing or resizing it with learned potentials"}, "values": {"conductivity_W_per_m_K": 2.6, "conductivity_by_axis_W_per_m_K": {"a": 3.4, "b": 2.4, "c": 1.8}, "isotopically_pure_conductivity_W_per_m_K": 2.6, "conductivity_in_100_nm_grains_W_per_m_K": 2.0, "conductivity_by_axis_within_one_100_nm_grain_W_per_m_K": {"a": 2.8, "b": 1.7, "c": 1.6}, "frequency_below_which_heat_is_carried_in_100_nm_grains_cm-1": {"50%": 92, "90%": 223}, "percent_of_heat_by_the_lowest_three_branches_in_100_nm_grains": 36, "lattice_thermal_diffusivity_mm2_per_s": 1.6, "isochoric_heat_capacity_MJ_per_m3_K": 1.58, "heat_carriers": {"median_free_path_nm": 8.1, "median_speed_km_per_s": 2.1, "median_lifetime_ps": 4.1, "percent_of_heat_capacity_that_carries_half_the_heat": 3.2}, "frequency_below_which_heat_is_carried_cm-1": {"50%": 73, "90%": 199}, "percent_of_heat_by_frequency_cm-1": {"0 to 50": 38, "50 to 100": 27, "100 to 150": 15, "150 to 200": 10, "200 to 250": 5, "250 to 300": 3, "over 300": 2}, "percent_of_heat_by_branch": {"1": 10, "2": 17, "3": 21, "4": 4, "5": 5, "6": 2, "7 to 30": 42}, "modes_that_carry_the_most_heat": [{"branch": 3, "at": "q = (0, 1/5, 0)", "equivalent_wavevectors": 2, "frequency_cm-1": 25, "speed_km_per_s": 4.9, "lifetime_ps": 100, "percent_of_heat": 5.9}, {"branch": 2, "at": "q = (1/15, 1/5, 0)", "equivalent_wavevectors": 4, "frequency_cm-1": 22, "speed_km_per_s": 2.9, "lifetime_ps": 110, "percent_of_heat": 4.2}, {"branch": 3, "at": "q = (1/15, 0, 0)", "equivalent_wavevectors": 2, "frequency_cm-1": 29, "speed_km_per_s": 5.2, "lifetime_ps": 39, "percent_of_heat": 2.9}, {"branch": 3, "at": "q = (1/15, 0, 1/7)", "equivalent_wavevectors": 4, "frequency_cm-1": 35, "speed_km_per_s": 4.7, "lifetime_ps": 15, "percent_of_heat": 1.4}, {"branch": 3, "at": "q = (0, 2/5, 0)", "equivalent_wavevectors": 2, "frequency_cm-1": 50, "speed_km_per_s": 4.7, "lifetime_ps": 26, "percent_of_heat": 1.0}, {"branch": 3, "at": "q = (1/15, 1/5, 1/7)", "equivalent_wavevectors": 8, "frequency_cm-1": 44, "speed_km_per_s": 4.6, "lifetime_ps": 5.8, "percent_of_heat": 1.0}, {"branch": 3, "at": "q = (0, 1/5, 1/7)", "equivalent_wavevectors": 4, "frequency_cm-1": 34, "speed_km_per_s": 4.5, "lifetime_ps": 11, "percent_of_heat": 0.9}, {"branch": 3, "at": "q = (0, 0, 1/7)", "equivalent_wavevectors": 2, "frequency_cm-1": 24, "speed_km_per_s": 4.6, "lifetime_ps": 17, "percent_of_heat": 0.8}], "heat_capacity_weighted_anharmonic_linewidth_percent_of_frequency": 1.9, "cubic_forces_at_classical_thermal_displacements_percent_of_harmonic": 17, "four_phonon_percent_of_heat_carrying_phonons_scattering": 14, "tunnelling_percent_of_conductivity": 7}, "ground_state": {"method": "r²SCAN", "program": "dft", "energy_above_hull_meV_per_atom": 13, "magnetic_order": "none"}, "notes_on_the_results": {"notes": ["The conductivity would be 19% higher without four-phonon scattering, and 1% lower in the relaxation-time approximation.", "Our own correction for the longest sound waves, which phono3py's mesh samples poorly, gives 9% of the conductivity.", "The grains' walls are taken to scatter every phonon. The conductivity in grains includes 0.19 W/(m K) of tunnelling, which was calculated again with the walls' scattering added to the modes' widths. The values by axis within one grain include tunnelling.", "Tunnelling isn't calculated again for the mean values without four-phonon scattering and with one isotope of each element, but is held at 0.19 W/(m K).", "By the fitted force constants, the lowest optical mode at Γ is 57 cm⁻¹, moving the atoms mostly along a, with 52% of its kinetic energy on Y (52% on Y1) and 48% on Se; and the lowest mode of the waves that double the cell, at q = (0, 0, 1/2), is 36 cm⁻¹, moving the atoms mostly along a, with 50% of its kinetic energy on Y (31% on Y1 and 19% on Y2) and 44% on Se. Under 40 cm⁻¹ the fit can be off by tens of cm⁻¹, and can hide a weak instability. A mode can be low because its atoms are heavy, so these shares needn't show which atom is held most loosely.", "A separate calculation of its harmonic spectrum, by frozen waves, found no imaginary mode at its own wavevectors.", "The remaining notes are on the crystal's structure and ground state.", "At its size, the gap in r²SCAN is typically 20 to 40% too narrow, by our tests, and can be under half the real one."]}, "run_times": {"this_property": ["Drawing of randomly displaced supercells: 2 s on 4 vCPUs (AMD EPYC).", "r²SCAN single point, 98 runs: from 7 s (40 atoms, 10 k-points) to 35 s (50 atoms, 24 k-points) on 16 vCPUs (AMD EPYC), summing to 21 min.", "r²SCAN single point, 34 runs: from 16 s (30 atoms, 2×2×2 k-mesh) to 32 s (30 atoms, 12 k-points) on 4 vCPUs (AMD EPYC), summing to 13 min.", "r²SCAN DFPT permittivity and Born charges with their ground state (10 atoms, 96 k-points, further k-points of its own for the field's response): 26 s on 16 vCPUs (AMD EPYC).", "phono3py and FourPhonon, phonon Boltzmann transport with three-phonon scattering and randomly sampled four-phonon processes, after a fit of force constants to given forces (10 atoms, 1,050 three-phonon q-points): 3.1 min on 16 vCPUs (Intel Xeon).", "Together these used 7.4 vCPU-hours."]}}